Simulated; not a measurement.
{"material": "C2/m TaAs₂(10-1) on Fm-3m SrSe(100)", "family": "metals on semiconductors and insulators", "design": {"substrate": "SrSe", "film": "TaAs2", "fit": 1}, "method": "One abrupt interface between two stoichiometric slabs in vacuum, at 0 K, with the film strained to the substrate. Indices are on the axes of each space group's standard setting. Each crystal was relaxed beforehand in r²SCAN+rVV10 in VASP. The learned potential PET-MAD ranked its faces and endings, and with D3 chose the arrangement, and but for magnetic metals and some other magnets set the film's thinning and inner displacements and each slab's far face, which DFT holds as they are. r²SCAN+rVV10 in our DFT code (PAW, 480 eV, dipole correction) relaxed up to 6 Å on each side of the interface, and the same atoms of each slab alone, for up to three pairs of endings. The values are those of the pair with the highest work of separation less the cost of its two cuts, which is the potential's less what the bare slabs gain in DFT. Band edges are those of the unstrained bulk crystals in HSE06, plus any spin–orbit shift from r²SCAN in VASP, lined up by the atoms' potentials in each slab's middle, and followed to the interface along any field there.", "check_against_measurements": {"summary": "The barriers were compared with published measurements on 249 pairs, whatever face was measured and with a pair's two barriers related by its measured gap, and were 0.45 eV off for electrons and 0.53 for holes (root mean square), with the largest misses on wide gaps. Their differences between two substrates under one metal beat predicting none, though for electrons only narrowly without the gaps of over 5 eV, but those between two metals on one substrate didn't: they were 0.44 eV off against 0.38, though 70% of those measured at 0.2 eV or more had the right sign. The works were compared with those of 62 pairs, mostly from liquid drops on ceramics or glass and then raised by 28% (the median by which the solid metals' calculated surface energies exceed their liquids' measured surface tensions), and were 0.76 J/m² too high on average, most of all on nitrides, SiC and diamond, and their differences were worse than predicting none (1.04 against 0.54 J/m²). The dipole is unchecked. Where two metals' barriers were calculated to differ by 0.65 eV or more, the measured difference was typically a third of that, so a ranking of metals is the calculation's, and may not hold in real contacts. The 25 electron barriers that were calculated at 0.6 eV or less, with 1.5 eV or more for holes, were 0.5 eV too low on average. About a fifth of the library was added after this comparison: most of its magnets, ordered alloys and semimetals, every crystal of over 24 atoms, and those with Pr, Nd or a noble gas. Eleven electron barriers with those metals, seven of them Cr's, were then 0.77 eV off, or 0.43 without Cr on BN, which was 2.2 eV too low. Three more were stopped unfinished.", "properties": {"electron barrier": {"bar": "missed, with an error in a change of substrate of 0.63 eV, against a bar of 0.40 and 1.31 for predicting no change", "least_change_taken_as_resolved": "0.65 eV"}, "hole barrier": {"bar": "missed, with an error in a change of substrate of 0.80 eV, against a bar of 0.40 and 1.71 for predicting no change", "least_change_taken_as_resolved": "0.8 eV"}}, "failed": {"a barrier's change between two metals on one substrate": "an error of 0.44 eV, against a bar of 0.40 and 0.38 for predicting no change", "work of separation": "an error in a change of 1.04 J/m², against a bar of 0.45 and 0.54 for predicting no change"}}, "known_limit": "Against measurements of liquid metals on crystals with a gap, this method's works of separation did worse than predicting no change. They are those of ideal, clean faces, and can be many times the measured ones, above all on diamond, SiC and nitrides. Our DFT code often warns that a k-mesh, which is shifted off Γ, lacks the crystal's symmetry. For 107 bulk crystals with that warning, the HSE06 gaps were within 0.1 eV of VASP's. Its effect on the slabs is untested.", "warnings": ["Nothing tests how far the two crystals would react in time, or whether this interface could be grown. Other faces, endings or oxygen contents can give very different values."], "caution": "Some of these results are doubtful; see the notes after them.", "substrate": {"formula": "SrSe", "space_group": "Fm-3m", "lattice_lengths_A": [6.251, 6.251, 6.251], "face": "(100)", "cells_in_the_ending": 1, "outer_planes_before_relaxing": "SrSe, SrSe at 3.1 Å", "on_the_relaxed_bare_face": "each element's outermost atom lies at a depth of 0.0 Å for Se and 0.1 Å for Sr", "hse06_gap_eV": 2.94, "r2scan_rvv10_gap_without_spin_orbit_coupling_eV": 2.6, "spin_orbit_coupling_included": true, "bare_ionisation_energy_eV": 4.91, "bare_electron_affinity_eV": 1.97}, "film": {"formula": "TaAs2", "space_group": "C2/m", "lattice_lengths_A": [9.348, 3.406, 7.78], "face": "(10-1)", "cells_in_the_ending": 1, "outer_planes_before_relaxing": "As, As at 0.6 Å, Ta at 1.2 Å, Ta at 1.7 Å", "on_the_relaxed_bare_face": "each element's outermost atom lies at a depth of 0.0 Å for As and 1.2 Å for Ta", "note": "The lattice lengths are the unstrained crystal's, and the bare levels the strained film's.", "bare_work_function_eV": 4.93}, "fit": "4 cells of TaAs₂(10-1) on 6 of SrSe(100), with [101] along [011], in 117.2 Å² and 168 atoms; the film is strained by +1.6% and −2.7% in the plane and +0.4% along its normal", "values": {"electron_barrier_eV": 2.23, "hole_barrier_eV": 0.71, "work_of_separation_J_per_m2": 0.48, "shortest_distance_across_A": 3.08, "interface_dipole_eV": 0.73}, "standard_errors": {}, "definitions": {"electron_barrier_eV": "The substrate's conduction edge less the Fermi level.", "hole_barrier_eV": "The Fermi level less the substrate's valence edge.", "work_of_separation_J_per_m2": "The energy to part the interface into two relaxed slabs, with the film still strained.", "shortest_distance_across_A": "The shortest distance between an atom of the substrate and one of the film.", "interface_dipole_eV": "How far joining raises the film's levels against the substrate's, from where a common vacuum level puts them."}, "search": ["the learned potential PET-MAD, with D3's dispersion, relaxed 32 placings, and has a work of separation of 0.66 J/m² for this one", "SrSe ends, before relaxing and in one cell of its face, in SrSe, SrSe at 3.1 Å", "TaAs₂ ends, before relaxing and in one cell of its face, in As, As at 0.6 Å, Ta at 1.2 Å, Ta at 1.7 Å"], "other_endings": [], "bonding": "shortest distance across 3.08 Å (As–Sr, the film's atom first); contacts within 1.17 times their covalent radii and 0.7 Å of both atoms' shortest: As–Sr 6.8 per nm² at 3.08–3.56 Å", "structure": {"cell_A": [[8.84, 0.0, 0.0], [0.0, 13.261, 0.0], [0.0, 0.0, 46.08]], "symbols": "Sr Se Sr Se Sr Se Sr Se Sr Se Sr Se Sr Se Sr Se Sr Se Sr Se Sr Se Sr Se Sr Se Sr Se Sr Se Sr Se Sr Se Sr Se Sr Se Sr Se Sr Se Sr Se Sr Se Sr Se Sr Se Sr Se Sr Se Sr Se Sr Se Sr Se Sr Se Sr Se Sr Se Sr Se Sr Se Sr Se As As Ta Ta As As As As Ta Ta As As As As Ta Ta As As As As Ta Ta As As As As Ta Ta As As As As Ta Ta As As As As Ta Ta As As As As Ta Ta As As As As Ta Ta As As As As Ta Ta As As As As Ta Ta As As As As Ta Ta As As As As Ta Ta As As As As Ta Ta As As As As Ta Ta As As As As Ta Ta As As", "substrate_atoms": 72, "positions_from_the_learned_potential_A": [[2.21, 2.21, 7.04], [0.0, 0.0, 6.96], [0.0, 0.0, 10.08], [2.21, 2.21, 10.11], [2.21, 2.21, 13.22], [0.0, 0.0, 13.22], [0.0, 0.0, 16.34], [2.21, 2.21, 16.34], [2.23, 2.22, 19.52], [8.84, 13.26, 19.4], [0.03, 0.04, 22.48], [2.24, 2.21, 22.56], [2.21, 6.63, 7.04], [0.0, 4.42, 6.96], [0.0, 4.43, 10.08], [2.21, 6.63, 10.11], [2.21, 6.63, 13.22], [0.0, 4.42, 13.22], [0.0, 4.42, 16.34], [2.21, 6.63, 16.34], [2.23, 6.61, 19.52], [8.84, 4.42, 19.45], [0.01, 4.41, 22.64], [2.24, 6.62, 22.56], [2.21, 11.05, 7.04], [0.0, 8.84, 6.96], [0.0, 8.85, 10.08], [2.21, 11.05, 10.11], [2.21, 11.05, 13.22], [0.0, 8.84, 13.22], [0.0, 8.84, 16.34], [2.21, 11.05, 16.34], [2.22, 11.05, 19.52], [8.84, 8.84, 19.4], [0.03, 8.79, 22.47], [2.2, 11.04, 22.57], [6.63, 2.21, 7.04], [4.42, 0.0, 6.96], [4.43, 0.0, 10.08], [6.63, 2.21, 10.11], [6.63, 2.21, 13.22], [4.42, 0.0, 13.22], [4.42, 0.0, 16.34], [6.63, 2.21, 16.34], [6.61, 2.22, 19.5], [4.42, 13.25, 19.45], [4.4, 13.25, 22.67], [6.61, 2.17, 22.52], [6.63, 6.63, 7.04], [4.42, 4.42, 6.96], [4.43, 4.43, 10.08], [6.63, 6.63, 10.11], [6.63, 6.63, 13.22], [4.42, 4.42, 13.22], [4.42, 4.42, 16.34], [6.63, 6.63, 16.34], [6.61, 6.62, 19.5], [4.42, 4.42, 19.46], [4.42, 4.41, 22.79], [6.61, 6.66, 22.53], [6.63, 11.05, 7.04], [4.42, 8.84, 6.96], [4.43, 8.85, 10.08], [6.63, 11.05, 10.11], [6.63, 11.05, 13.22], [4.42, 8.84, 13.22], [4.42, 8.84, 16.34], [6.63, 11.05, 16.34], [6.62, 11.05, 19.54], [4.42, 8.84, 19.45], [4.4, 8.84, 22.66], [6.64, 11.04, 22.64], [7.85, 1.07, 39.12], [2.7, 1.07, 38.63], [0.79, 12.67, 37.92], [6.68, 12.67, 37.37], [4.59, 1.07, 37.06], [8.39, 1.07, 36.18], [2.03, 12.67, 35.57], [5.8, 12.67, 34.89], [3.79, 1.07, 34.4], [0.78, 11.02, 33.81], [7.61, 12.67, 33.28], [2.55, 12.67, 32.62], [5.01, 1.08, 31.92], [8.79, 1.07, 31.27], [6.78, 12.67, 30.73], [3.78, 12.67, 30.13], [1.78, 1.06, 29.66], [5.55, 1.07, 28.96], [7.98, 12.67, 28.34], [2.99, 12.68, 27.48], [0.9, 1.09, 27.19], [6.77, 11.02, 26.54], [4.86, 12.7, 25.85], [8.61, 12.68, 25.46], [7.85, 4.38, 39.12], [2.7, 4.38, 38.63], [0.79, 2.73, 37.92], [6.68, 2.73, 37.37], [4.59, 4.38, 37.06], [8.39, 4.38, 36.18], [2.03, 2.73, 35.57], [5.8, 2.72, 34.89], [3.79, 4.38, 34.4], [0.78, 1.07, 33.81], [7.61, 2.73, 33.28], [2.55, 2.72, 32.62], [5.01, 4.39, 31.92], [8.79, 4.38, 31.27], [6.78, 2.73, 30.73], [3.78, 2.72, 30.14], [1.78, 4.38, 29.67], [5.54, 4.38, 28.97], [8.01, 2.72, 28.37], [3.0, 2.73, 27.46], [0.91, 4.39, 27.21], [6.78, 1.08, 26.59], [4.88, 2.76, 25.85], [8.6, 2.75, 25.45], [7.85, 7.7, 39.12], [2.7, 7.7, 38.63], [0.79, 6.04, 37.92], [6.68, 6.04, 37.37], [4.59, 7.7, 37.06], [8.39, 7.7, 36.18], [2.03, 6.04, 35.57], [5.8, 6.04, 34.89], [3.79, 7.7, 34.4], [0.78, 4.39, 33.81], [7.61, 6.04, 33.28], [2.55, 6.04, 32.62], [5.01, 7.71, 31.92], [8.79, 7.7, 31.27], [6.78, 6.04, 30.73], [3.78, 6.05, 30.14], [1.77, 7.71, 29.66], [5.55, 7.7, 28.96], [8.01, 6.05, 28.37], [3.0, 6.04, 27.46], [0.9, 7.69, 27.19], [6.79, 4.39, 26.65], [4.88, 6.01, 25.85], [8.6, 6.02, 25.46], [7.85, 11.01, 39.12], [2.7, 11.01, 38.63], [0.79, 9.36, 37.92], [6.68, 9.36, 37.37], [4.59, 11.01, 37.06], [8.39, 11.01, 36.18], [2.03, 9.36, 35.57], [5.8, 9.35, 34.89], [3.79, 11.02, 34.4], [0.78, 7.7, 33.81], [7.61, 9.36, 33.28], [2.55, 9.35, 32.62], [5.01, 11.02, 31.92], [8.79, 11.01, 31.27], [6.78, 9.36, 30.73], [3.78, 9.36, 30.13], [1.77, 11.01, 29.66], [5.56, 11.02, 28.95], [7.98, 9.36, 28.34], [2.99, 9.35, 27.47], [0.9, 11.02, 27.18], [6.78, 7.69, 26.58], [4.86, 9.34, 25.85], [8.61, 9.35, 25.46]], "relaxed_positions_A": [[2.21, 2.21, 7.04], [0.0, 0.0, 6.96], [0.0, 0.0, 10.08], [2.21, 2.21, 10.11], [2.21, 2.21, 13.22], [0.0, 0.0, 13.22], [0.0, 0.0, 16.34], [2.21, 2.21, 16.34], [2.24, 2.22, 19.48], [8.84, 13.25, 19.41], [0.07, 0.02, 22.43], [2.25, 2.21, 22.57], [2.21, 6.63, 7.04], [0.0, 4.42, 6.96], [0.0, 4.43, 10.08], [2.21, 6.63, 10.11], [2.21, 6.63, 13.22], [0.0, 4.42, 13.22], [0.0, 4.42, 16.34], [2.21, 6.63, 16.34], [2.24, 6.62, 19.48], [8.85, 4.42, 19.47], [0.05, 4.41, 22.56], [2.24, 6.62, 22.57], [2.21, 11.05, 7.04], [0.0, 8.84, 6.96], [0.0, 8.85, 10.08], [2.21, 11.05, 10.11], [2.21, 11.05, 13.22], [0.0, 8.84, 13.22], [0.0, 8.84, 16.34], [2.21, 11.05, 16.34], [2.24, 11.05, 19.47], [8.84, 8.85, 19.41], [0.07, 8.81, 22.43], [2.22, 11.05, 22.58], [6.63, 2.21, 7.04], [4.42, 0.0, 6.96], [4.43, 0.0, 10.08], [6.63, 2.21, 10.11], [6.63, 2.21, 13.22], [4.42, 0.0, 13.22], [4.42, 0.0, 16.34], [6.63, 2.21, 16.34], [6.63, 2.21, 19.48], [4.44, 13.25, 19.48], [4.4, 13.26, 22.64], [6.65, 2.16, 22.6], [6.63, 6.63, 7.04], [4.42, 4.42, 6.96], [4.43, 4.43, 10.08], [6.63, 6.63, 10.11], [6.63, 6.63, 13.22], [4.42, 4.42, 13.22], [4.42, 4.42, 16.34], [6.63, 6.63, 16.34], [6.63, 6.62, 19.48], [4.44, 4.42, 19.51], [4.42, 4.42, 22.72], [6.65, 6.67, 22.61], [6.63, 11.05, 7.04], [4.42, 8.84, 6.96], [4.43, 8.85, 10.08], [6.63, 11.05, 10.11], [6.63, 11.05, 13.22], [4.42, 8.84, 13.22], [4.42, 8.84, 16.34], [6.63, 11.05, 16.34], [6.63, 11.05, 19.5], [4.44, 8.85, 19.48], [4.4, 8.84, 22.63], [6.66, 11.04, 22.8], [7.81, 1.07, 39.08], [2.66, 1.07, 38.6], [0.75, 12.67, 37.89], [6.63, 12.67, 37.34], [4.55, 1.07, 37.02], [8.35, 1.07, 36.15], [1.99, 12.67, 35.53], [5.76, 12.67, 34.86], [3.75, 1.07, 34.37], [0.74, 11.02, 33.77], [7.57, 12.67, 33.24], [2.51, 12.67, 32.59], [4.97, 1.08, 31.89], [8.75, 1.07, 31.23], [6.74, 12.68, 30.7], [3.74, 12.67, 30.1], [1.74, 1.07, 29.64], [5.53, 1.07, 28.95], [7.96, 12.67, 28.29], [2.98, 12.69, 27.46], [0.9, 1.09, 27.15], [6.75, 11.02, 26.5], [4.83, 12.7, 25.85], [8.58, 12.7, 25.45], [7.81, 4.39, 39.08], [2.66, 4.38, 38.6], [0.75, 2.73, 37.89], [6.63, 2.73, 37.34], [4.55, 4.39, 37.02], [8.35, 4.38, 36.15], [1.99, 2.73, 35.53], [5.76, 2.73, 34.86], [3.75, 4.39, 34.37], [0.74, 1.07, 33.77], [7.57, 2.73, 33.24], [2.51, 2.73, 32.59], [4.97, 4.39, 31.89], [8.75, 4.38, 31.23], [6.74, 2.73, 30.7], [3.74, 2.73, 30.11], [1.74, 4.39, 29.65], [5.52, 4.39, 28.96], [7.98, 2.73, 28.32], [2.99, 2.74, 27.46], [0.91, 4.39, 27.18], [6.76, 1.09, 26.55], [4.85, 2.76, 25.84], [8.58, 2.76, 25.44], [7.81, 7.7, 39.08], [2.66, 7.7, 38.6], [0.75, 6.04, 37.89], [6.63, 6.04, 37.34], [4.55, 7.7, 37.02], [8.35, 7.7, 36.15], [1.99, 6.04, 35.53], [5.76, 6.04, 34.86], [3.75, 7.7, 34.37], [0.74, 4.39, 33.77], [7.57, 6.04, 33.24], [2.51, 6.04, 32.59], [4.97, 7.71, 31.89], [8.75, 7.7, 31.23], [6.74, 6.05, 30.7], [3.74, 6.05, 30.11], [1.74, 7.71, 29.64], [5.53, 7.7, 28.95], [7.98, 6.05, 28.32], [2.99, 6.04, 27.46], [0.9, 7.69, 27.15], [6.77, 4.39, 26.6], [4.85, 6.02, 25.84], [8.58, 6.01, 25.45], [7.81, 11.02, 39.08], [2.66, 11.02, 38.6], [0.75, 9.36, 37.89], [6.63, 9.36, 37.34], [4.55, 11.02, 37.02], [8.35, 11.01, 36.15], [1.99, 9.36, 35.53], [5.76, 9.36, 34.86], [3.75, 11.02, 34.37], [0.74, 7.7, 33.77], [7.57, 9.36, 33.24], [2.51, 9.36, 32.59], [4.97, 11.02, 31.89], [8.75, 11.01, 31.23], [6.74, 9.36, 30.7], [3.74, 9.36, 30.1], [1.73, 11.02, 29.63], [5.53, 11.02, 28.94], [7.96, 9.37, 28.29], [2.98, 9.35, 27.46], [0.9, 11.02, 27.13], [6.76, 7.69, 26.55], [4.83, 9.34, 25.85], [8.58, 9.34, 25.45]], "largest_force_eV_per_A": 0.066}, "notes_on_the_results": {"warnings": ["TaAs₂ has few states at its Fermi level, which its faces, strain or doping can therefore move, and it's calculated without spin–orbit coupling."]}, "run_times": ["structure search with the learned potential PET-MAD and D3 (168 atoms): 128 s on 16 vCPUs (AMD EPYC).", "r²SCAN+rVV10 potentials and edges of a bulk crystal in our DFT code (2 atoms): 7 s on 16 vCPUs (Intel Xeon).", "HSE06 band edges of a bulk crystal in our DFT code (2 atoms): 6 s on 16 vCPUs (AMD EPYC).", "r²SCAN+rVV10 relaxation of a slab in our DFT code, 3 runs (72 to 168 atoms): 135 to 952 s each on 16 vCPUs (Intel Xeon).", "r²SCAN+rVV10 single point of a slab in our DFT code (168 atoms): 390 s on 60 vCPUs (AMD EPYC).", "r²SCAN+rVV10 single point of a slab in our DFT code, 2 runs (72 to 96 atoms): 298 to 472 s each on 16 vCPUs (Intel Xeon)."]}